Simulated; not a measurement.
{"series": "Pairs of Si on a site of Ga with a defect on a site of Ga in wurtzite GaN, at the charge -1", "what_changes": "the partner", "about": "These values are gathered from the members' own records, and the series may have further members that aren't given here. A pair of members is compared in the methods that have both. The methods disagree on it if two put it in opposite orders, each by more than any stated margin, and it's otherwise too close to tell if one is within that margin. Signs are counted likewise. A percentage is null where the mean size is within the margin. Agreement between methods doesn't show that they're right.", "quantities": [{"quantity": "the relaxation volume with the Fermi level tied to the valence band's edge, in Å³", "methods_and_checks": ["Plane-wave PAW DFT, from supercells' stresses, with each method on its own lattice. Against measurements, and as a share of their mean size, HSE06 missed the volumes of 12 dopants in Si, Ge, GaAs and diamond by 20% on average, the pressure shifts of 16 levels in Si, Ge, GaAs and InP by 19%, and the traceless dipoles of 6 defects in Si and diamond by 26%, with every clear sign right. Most of those levels' shifts are largely the band's own. No other host was checked, and so no oxide or nitride."], "members": [{"member": "Li on a site of Ga", "HSE06": -4.5, "DD-r²SCAN": -4.4, "r²SCAN": -4.7}, {"member": "a vacancy of Ga", "HSE06": -2.6, "DD-r²SCAN": -2.7, "r²SCAN": -3.5}], "agreement": {"margin": 0.7, "all methods": {"on_each_member's_sign": {"agree": 2, "disagree": 0}, "on_each_pair's_order": {"agree": 1, "disagree": 0}}, "DD-r²SCAN against HSE06": {"on_each_member's_sign": {"agree": 2, "disagree": 0}, "on_each_pair's_order": {"agree": 1, "disagree": 0}, "mean_difference": 0.0, "mean_absolute_difference_as_percent_of_the_mean_size": 2.8, "mean_absolute_difference_in_changes_between_members_as_percent_of_their_mean_size": 10.5}, "r²SCAN against HSE06": {"on_each_member's_sign": {"agree": 2, "disagree": 0}, "on_each_pair's_order": {"agree": 1, "disagree": 0}, "mean_difference": -0.55, "mean_absolute_difference_as_percent_of_the_mean_size": 15.5, "mean_absolute_difference_in_changes_between_members_as_percent_of_their_mean_size": 36.8}}}]}